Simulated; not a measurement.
{"material": "Pm-3m NiAl(110) on C2/c NdNbO₄(010)", "family": "metals on semiconductors and insulators", "design": {"substrate": "NdNbO4", "film": "NiAl", "fit": 1}, "method": "One abrupt interface between two stoichiometric slabs in vacuum, at 0 K, with the film strained to the substrate. Indices are on the axes of each space group's standard setting. Each crystal was relaxed beforehand in r²SCAN+rVV10 in VASP. The learned potential PET-MAD ranked its faces and endings, and with D3 chose the arrangement, and but for magnetic metals and some other magnets set the film's thinning and inner displacements and each slab's far face, which DFT holds as they are. r²SCAN+rVV10 in our DFT code (PAW, 480 eV, dipole correction) relaxed up to 6 Å on each side of the interface, and the same atoms of each slab alone, for up to three pairs of endings. The values are those of the pair with the highest work of separation less the cost of its two cuts, which is the potential's less what the bare slabs gain in DFT. Band edges are those of the unstrained bulk crystals in HSE06, plus any spin–orbit shift from r²SCAN in VASP, lined up by the atoms' potentials in each slab's middle, and followed to the interface along any field there.", "check_against_measurements": {"summary": "The barriers were compared with published measurements on 249 pairs, whatever face was measured and with a pair's two barriers related by its measured gap, and were 0.45 eV off for electrons and 0.53 for holes (root mean square), with the largest misses on wide gaps. Their differences between two substrates under one metal beat predicting none, though for electrons only narrowly without the gaps of over 5 eV, but those between two metals on one substrate didn't: they were 0.44 eV off against 0.38, though 70% of those measured at 0.2 eV or more had the right sign. The works were compared with those of 62 pairs, mostly from liquid drops on ceramics or glass and then raised by 28% (the median by which the solid metals' calculated surface energies exceed their liquids' measured surface tensions), and were 0.76 J/m² too high on average, most of all on nitrides, SiC and diamond, and their differences were worse than predicting none (1.04 against 0.54 J/m²). The dipole is unchecked. Where two metals' barriers were calculated to differ by 0.65 eV or more, the measured difference was typically a third of that, so a ranking of metals is the calculation's, and may not hold in real contacts. The 25 electron barriers that were calculated at 0.6 eV or less, with 1.5 eV or more for holes, were 0.5 eV too low on average. About a fifth of the library was added after this comparison: most of its magnets, ordered alloys and semimetals, every crystal of over 24 atoms, and those with Pr, Nd or a noble gas. Eleven electron barriers with those metals, seven of them Cr's, were then 0.77 eV off, or 0.43 without Cr on BN, which was 2.2 eV too low. Three more were stopped unfinished.", "properties": {"electron barrier": {"bar": "missed, with an error in a change of substrate of 0.63 eV, against a bar of 0.40 and 1.31 for predicting no change", "least_change_taken_as_resolved": "0.65 eV"}, "hole barrier": {"bar": "missed, with an error in a change of substrate of 0.80 eV, against a bar of 0.40 and 1.71 for predicting no change", "least_change_taken_as_resolved": "0.8 eV"}}, "failed": {"a barrier's change between two metals on one substrate": "an error of 0.44 eV, against a bar of 0.40 and 0.38 for predicting no change", "work of separation": "an error in a change of 1.04 J/m², against a bar of 0.45 and 0.54 for predicting no change"}}, "known_limit": "Against measurements of liquid metals on crystals with a gap, this method's works of separation did worse than predicting no change. They are those of ideal, clean faces, and can be many times the measured ones, above all on diamond, SiC and nitrides.", "warnings": ["The 4f electrons of Nd are held in the core, as for a trivalent atom, by pslibrary's PAW files with an added f projector that was set by agreement with VASP.", "In real NdNbO₄, 4f levels can lie inside this gap, which may then be narrower by half an eV or more, and neither code has them.", "Nothing tests how far the two crystals would react in time, or whether this interface could be grown. Other faces, endings or oxygen contents can give very different values."], "substrate": {"formula": "NdNbO4", "space_group": "C2/c", "lattice_lengths_A": [7.228, 11.286, 5.157], "face": "(010)", "cells_in_the_ending": 1, "outer_planes_before_relaxing": "O₂, NdNb at 1.0 Å, O₂ at 2.0 Å, O₂ at 2.7 Å", "on_the_relaxed_bare_face": "each element's outermost atom lies at a depth of 0.0 Å for O, 0.9 Å for Nd and 1.1 Å for Nb", "hse06_gap_eV": 5.18, "r2scan_rvv10_gap_without_spin_orbit_coupling_eV": 4.12, "spin_orbit_coupling_included": true, "bare_ionisation_energy_eV": 8.05, "bare_electron_affinity_eV": 2.87}, "film": {"formula": "NiAl", "space_group": "Pm-3m", "lattice_lengths_A": [2.857, 2.857, 2.857], "face": "(110)", "cells_in_the_ending": 1, "outer_planes_before_relaxing": "NiAl, NiAl at 2.0 Å", "on_the_relaxed_bare_face": "each element's outermost atom lies at a depth of 0.0 Å for Al and 0.2 Å for Ni", "note": "The lattice lengths are the unstrained crystal's, and the bare levels the strained film's.", "bare_work_function_eV": 4.92}, "fit": "7 cells of NiAl(110) on 3 of NdNbO₄(010), with [1-12] along [100], in 84.3 Å² and 228 atoms; the film is strained by +4.7% and −0.4% in the plane and −1.8% along its normal", "values": {"electron_barrier_eV": 0.52, "hole_barrier_eV": 4.67, "work_of_separation_J_per_m2": 0.84, "shortest_distance_across_A": 1.91, "interface_dipole_eV": 1.53}, "standard_errors": {}, "definitions": {"electron_barrier_eV": "The substrate's conduction edge less the Fermi level.", "hole_barrier_eV": "The Fermi level less the substrate's valence edge.", "work_of_separation_J_per_m2": "The energy to part the interface into two relaxed slabs, with the film still strained.", "shortest_distance_across_A": "The shortest distance between an atom of the substrate and one of the film.", "interface_dipole_eV": "How far joining raises the film's levels against the substrate's, from where a common vacuum level puts them."}, "search": ["the learned potential PET-MAD, with D3's dispersion, relaxed 32 placings, and has a work of separation of 0.84 J/m² for this one", "NdNbO₄ ends, before relaxing and in one cell of its face, in O₂, NdNb at 1.0 Å, O₂ at 2.0 Å, O₂ at 2.7 Å", "NiAl ends, before relaxing and in one cell of its face, in NiAl, NiAl at 2.0 Å", "the potential has no spin, and was given La in place of Nd"], "other_endings": [], "bonding": "shortest distance across 1.91 Å (Al–O, the film's atom first); contacts within 1.17 times their covalent radii and 0.7 Å of both atoms' shortest: Al–O 5.9 per nm² at 1.91–1.96 Å, Ni–O 1.2 per nm² at 2.06 Å, Ni–Nd 3.6 per nm² at 2.94–3.61 Å, Al–Nd 2.4 per nm² at 3.07–3.45 Å", "structure": {"cell_A": [[-4.75, 5.447, 0.0], [-10.72, -5.447, 0.0], [0.0, 0.0, 48.0]], "symbols": "O O Nd Nb O O O O Nb Nd O O O O Nd Nb O O O O Nb Nd O O O O Nd Nb O O O O Nb Nd O O O O Nd Nb O O O O Nb Nd O O O O Nd Nb O O O O Nb Nd O O O O Nd Nb O O O O Nb Nd O O O O Nd Nb O O O O Nb Nd O O O O Nd Nb O O O O Nb Nd O O O O Nd Nb O O O O Nb Nd O O O O Nd Nb O O O O Nb Nd O O O O Nd Nb O O O O Nb Nd O O O O Nd Nb O O O O Nb Nd O O Ni Al Ni Al Ni Al Ni Al Ni Al Ni Al Ni Al Ni Al Ni Al Ni Al Ni Al Ni Al Ni Al Ni Al Ni Al Ni Al Ni Al Ni Al Ni Al Ni Al Ni Al Ni Al Ni Al Ni Al Ni Al Ni Al Ni Al Ni Al Ni Al Ni Al Ni Al Ni Al Ni Al Ni Al Ni Al Ni Al Ni Al Ni Al Ni Al Ni Al Ni Al Ni Al", "substrate_atoms": 144, "positions_from_the_learned_potential_A": [[-5.08, 4.4, 7.12], [-7.4, 1.07, 7.12], [-8.82, 2.73, 8.0], [-6.45, 0.01, 8.26], [-2.52, -1.25, 9.06], [-5.21, 1.26, 9.06], [-7.86, 1.32, 9.85], [-5.03, -1.32, 9.85], [-9.02, 0.0, 10.63], [-6.24, 2.73, 10.96], [-10.19, 0.82, 11.81], [-2.7, -0.81, 11.81], [-7.64, 1.9, 12.87], [-5.26, -1.9, 12.87], [-6.45, 0.0, 13.75], [-8.82, 2.72, 14.03], [-9.96, 1.42, 14.85], [-2.93, -1.42, 14.85], [-5.1, 4.03, 15.58], [-7.38, 1.42, 15.58], [-6.24, 2.72, 16.4], [-9.02, 0.0, 16.67], [-7.43, 3.55, 17.55], [-5.06, 1.9, 17.55], [-4.85, 4.62, 18.52], [-7.63, 0.83, 18.52], [-8.82, 2.72, 19.4], [-6.45, 0.0, 19.67], [-7.18, 4.14, 20.49], [-5.31, 1.31, 20.49], [-7.88, 1.31, 21.22], [-5.01, -1.31, 21.22], [-9.02, 0.0, 22.04], [-6.24, 2.72, 22.32], [-10.21, 0.83, 23.2], [-2.68, -0.83, 23.2], [-7.68, 1.91, 24.25], [-5.24, -1.9, 24.2], [-6.46, 0.02, 25.07], [-8.86, 2.75, 25.41], [-10.09, 1.48, 26.27], [-7.6, 4.0, 26.17], [-5.08, 4.12, 26.96], [-7.52, 1.44, 26.95], [-6.43, 2.89, 27.59], [-4.01, 0.23, 28.17], [-7.67, 3.65, 28.84], [-5.34, 2.28, 29.01], [-10.64, -1.05, 7.12], [-2.25, 1.07, 7.12], [-3.67, 2.73, 8.0], [-1.29, 0.01, 8.26], [-12.84, -1.25, 9.06], [-10.77, -4.19, 9.06], [-2.7, 1.32, 9.85], [-4.62, 4.13, 9.85], [-3.87, 0.0, 10.63], [-11.8, -2.72, 10.96], [-5.04, 0.82, 11.81], [-13.02, -0.81, 11.81], [-2.48, 1.9, 12.87], [-4.85, 3.55, 12.87], [-1.29, 0.0, 13.75], [-3.66, 2.72, 14.03], [-4.8, 1.42, 14.85], [-13.24, -1.42, 14.85], [-10.67, -1.42, 15.58], [-2.23, 1.42, 15.58], [-11.81, -2.72, 16.4], [-3.87, 0.0, 16.67], [-12.99, -1.9, 17.55], [-10.62, -3.55, 17.55], [-10.42, -0.83, 18.52], [-2.47, 0.83, 18.52], [-3.66, 2.72, 19.4], [-1.29, 0.0, 19.67], [-12.74, -1.31, 20.49], [-10.87, -4.14, 20.49], [-2.73, 1.31, 21.22], [-4.6, 4.14, 21.22], [-3.87, 0.0, 22.04], [-11.81, -2.72, 22.32], [-5.05, 0.83, 23.2], [-13.0, -0.83, 23.2], [-2.53, 1.92, 24.22], [-4.79, 3.52, 24.26], [-1.28, -0.0, 25.04], [-3.65, 2.7, 25.45], [-4.97, 1.56, 26.32], [-13.14, -1.55, 26.35], [-10.62, -1.47, 27.17], [-2.34, 1.31, 26.82], [-11.75, -2.95, 27.67], [-14.1, -0.25, 28.21], [-13.08, -2.62, 28.99], [-10.7, -3.88, 28.94], [-5.49, -1.05, 7.12], [-12.56, 1.07, 7.12], [-9.23, -2.72, 8.0], [-11.6, 0.01, 8.26], [-7.68, -1.25, 9.06], [-10.36, 1.26, 9.06], [-8.26, -4.13, 9.85], [-10.19, -1.32, 9.85], [-14.18, 0.0, 10.63], [-6.65, -2.72, 10.96], [-10.6, -4.63, 11.81], [-7.86, -0.81, 11.81], [-8.04, -3.55, 12.87], [-10.41, -1.9, 12.87], [-11.6, 0.0, 13.75], [-9.23, -2.72, 14.03], [-10.37, -4.03, 14.85], [-8.09, -1.42, 14.85], [-5.51, -1.42, 15.58], [-12.54, 1.42, 15.58], [-6.65, -2.72, 16.4], [-14.18, 0.0, 16.67], [-7.83, -1.9, 17.55], [-10.21, 1.9, 17.55], [-5.26, -0.83, 18.52], [-12.79, 0.83, 18.52], [-9.23, -2.72, 19.4], [-11.6, 0.0, 19.67], [-7.59, -1.31, 20.49], [-10.46, 1.31, 20.49], [-8.29, -4.14, 21.22], [-10.16, -1.31, 21.22], [-14.18, 0.0, 22.04], [-6.65, -2.72, 22.32], [-10.62, -4.62, 23.2], [-7.84, -0.83, 23.2], [-8.04, -3.54, 24.36], [-10.37, -1.92, 24.39], [-11.6, -0.03, 25.14], [-9.19, -2.75, 25.55], [-10.44, -4.03, 26.31], [-8.02, -1.44, 26.37], [-5.32, -1.41, 26.82], [-7.91, -3.97, 27.11], [-6.55, -2.68, 27.66], [-8.98, 0.02, 28.19], [-7.02, -1.3, 28.94], [-10.35, 1.86, 28.94], [-10.79, 0.17, 40.73], [-8.83, 1.73, 40.88], [-10.27, 2.11, 38.81], [-9.34, -0.22, 38.87], [-10.79, 0.17, 36.88], [-8.83, 1.72, 36.88], [-10.28, 2.11, 34.91], [-9.33, -0.22, 34.92], [-10.86, 0.21, 33.05], [-8.86, 1.73, 32.97], [-10.17, 2.05, 30.96], [-9.35, -0.25, 31.22], [-6.87, 3.28, 40.73], [-4.91, 4.84, 40.88], [-1.61, -0.22, 38.81], [-5.43, 2.89, 38.87], [-6.87, 3.28, 36.88], [-4.91, 4.84, 36.88], [-1.62, -0.23, 34.91], [-5.43, 2.88, 34.89], [-6.86, 3.24, 32.86], [-4.94, 4.85, 32.97], [-1.59, -0.2, 31.11], [-5.36, 2.84, 30.79], [-7.9, -0.61, 40.73], [-5.94, 0.95, 40.88], [-7.38, 1.34, 38.81], [-6.45, -1.0, 38.87], [-7.9, -0.61, 36.88], [-5.94, 0.94, 36.88], [-7.36, 1.32, 34.88], [-6.4, -1.02, 34.91], [-7.8, -0.66, 32.99], [-5.89, 0.92, 32.9], [-7.45, 1.27, 31.17], [-6.49, -0.99, 30.72], [-3.98, 2.51, 40.73], [-12.74, -1.38, 40.88], [-14.19, -1.0, 38.81], [-2.54, 2.11, 38.87], [-3.98, 2.5, 36.88], [-12.74, -1.39, 36.88], [-14.21, -1.0, 34.91], [-2.54, 2.12, 34.9], [-3.97, 2.49, 32.87], [-12.78, -1.37, 32.95], [-14.28, -0.88, 31.12], [-2.54, 2.18, 30.78], [-5.01, -1.38, 40.73], [-3.05, 0.17, 40.88], [-4.5, 0.56, 38.81], [-3.57, -1.78, 38.87], [-5.01, -1.39, 36.88], [-3.05, 0.17, 36.88], [-4.47, 0.56, 34.89], [-3.56, -1.79, 34.89], [-4.99, -1.43, 32.85], [-3.02, 0.15, 32.96], [-4.36, 0.42, 31.07], [-8.17, 3.59, 30.7], [-11.81, -3.72, 40.73], [-9.86, -2.16, 40.88], [-11.3, -1.78, 38.81], [-10.37, -4.11, 38.87], [-11.81, -3.72, 36.88], [-9.86, -2.17, 36.88], [-11.33, -1.76, 34.92], [-10.4, -4.1, 34.92], [-11.83, -3.67, 32.88], [-9.88, -2.16, 33.02], [-11.27, -1.67, 31.14], [-10.43, -4.02, 30.81], [-8.92, -4.5, 40.73], [-6.97, -2.94, 40.88], [-8.41, -2.55, 38.81], [-12.23, 0.56, 38.87], [-8.93, -4.5, 36.88], [-6.97, -2.95, 36.88], [-8.39, -2.55, 34.91], [-12.26, 0.57, 34.94], [-8.96, -4.47, 33.01], [-6.93, -2.94, 32.89], [-8.51, -2.55, 31.16], [-12.28, 0.59, 31.03]], "relaxed_positions_A": [[-5.08, 4.4, 7.12], [-7.4, 1.07, 7.12], [-8.82, 2.73, 8.0], [-6.45, 0.01, 8.26], [-2.52, -1.25, 9.06], [-5.21, 1.26, 9.06], [-7.86, 1.32, 9.85], [-5.03, -1.32, 9.85], [-9.02, 0.0, 10.63], [-6.24, 2.73, 10.96], [-10.19, 0.82, 11.81], [-2.7, -0.81, 11.81], [-7.64, 1.9, 12.87], [-5.26, -1.9, 12.87], [-6.45, 0.0, 13.75], [-8.82, 2.72, 14.03], [-9.96, 1.42, 14.85], [-2.93, -1.42, 14.85], [-5.1, 4.03, 15.58], [-7.38, 1.42, 15.58], [-6.24, 2.72, 16.4], [-9.02, 0.0, 16.67], [-7.43, 3.55, 17.55], [-5.06, 1.9, 17.55], [-4.85, 4.62, 18.52], [-7.63, 0.83, 18.52], [-8.82, 2.72, 19.4], [-6.45, 0.0, 19.67], [-7.18, 4.14, 20.49], [-5.31, 1.31, 20.49], [-7.88, 1.31, 21.22], [-5.01, -1.31, 21.22], [-9.02, 0.0, 22.04], [-6.24, 2.72, 22.32], [-10.21, 0.83, 23.2], [-2.68, -0.83, 23.2], [-7.67, 1.88, 24.15], [-5.26, -1.88, 24.11], [-6.46, 0.01, 25.04], [-8.86, 2.74, 25.3], [-10.05, 1.46, 26.14], [-7.59, 3.97, 26.05], [-5.06, 4.12, 26.88], [-7.49, 1.41, 26.87], [-6.44, 2.89, 27.53], [-4.02, 0.23, 28.06], [-7.66, 3.66, 28.74], [-5.36, 2.22, 28.91], [-10.64, -1.05, 7.12], [-2.25, 1.07, 7.12], [-3.67, 2.73, 8.0], [-1.29, 0.01, 8.26], [-12.84, -1.25, 9.06], [-10.77, -4.19, 9.06], [-2.7, 1.32, 9.85], [-4.62, 4.13, 9.85], [-3.87, 0.0, 10.63], [-11.8, -2.72, 10.96], [-5.04, 0.82, 11.81], [-13.02, -0.81, 11.81], [-2.48, 1.9, 12.87], [-4.85, 3.55, 12.87], [-1.29, 0.0, 13.75], [-3.66, 2.72, 14.03], [-4.8, 1.42, 14.85], [-13.24, -1.42, 14.85], [-10.67, -1.42, 15.58], [-2.23, 1.42, 15.58], [-11.81, -2.72, 16.4], [-3.87, 0.0, 16.67], [-12.99, -1.9, 17.55], [-10.62, -3.55, 17.55], [-10.42, -0.83, 18.52], [-2.47, 0.83, 18.52], [-3.66, 2.72, 19.4], [-1.29, 0.0, 19.67], [-12.74, -1.31, 20.49], [-10.87, -4.14, 20.49], [-2.73, 1.31, 21.22], [-4.6, 4.14, 21.22], [-3.87, 0.0, 22.04], [-11.81, -2.72, 22.32], [-5.05, 0.83, 23.2], [-13.0, -0.83, 23.2], [-2.51, 1.9, 24.15], [-4.81, 3.55, 24.17], [-1.28, -0.0, 25.02], [-3.66, 2.71, 25.34], [-4.93, 1.53, 26.19], [-13.15, -1.52, 26.22], [-10.61, -1.44, 27.03], [-2.32, 1.29, 26.78], [-11.74, -2.93, 27.6], [-14.08, -0.23, 28.09], [-13.02, -2.51, 28.91], [-10.69, -3.88, 28.81], [-5.49, -1.05, 7.12], [-12.56, 1.07, 7.12], [-9.23, -2.72, 8.0], [-11.6, 0.01, 8.26], [-7.68, -1.25, 9.06], [-10.36, 1.26, 9.06], [-8.26, -4.13, 9.85], [-10.19, -1.32, 9.85], [-14.18, 0.0, 10.63], [-6.65, -2.72, 10.96], [-10.6, -4.63, 11.81], [-7.86, -0.81, 11.81], [-8.04, -3.55, 12.87], [-10.41, -1.9, 12.87], [-11.6, 0.0, 13.75], [-9.23, -2.72, 14.03], [-10.37, -4.03, 14.85], [-8.09, -1.42, 14.85], [-5.51, -1.42, 15.58], [-12.54, 1.42, 15.58], [-6.65, -2.72, 16.4], [-14.18, 0.0, 16.67], [-7.83, -1.9, 17.55], [-10.21, 1.9, 17.55], [-5.26, -0.83, 18.52], [-12.79, 0.83, 18.52], [-9.23, -2.72, 19.4], [-11.6, 0.0, 19.67], [-7.59, -1.31, 20.49], [-10.46, 1.31, 20.49], [-8.29, -4.14, 21.22], [-10.16, -1.31, 21.22], [-14.18, 0.0, 22.04], [-6.65, -2.72, 22.32], [-10.62, -4.62, 23.2], [-7.84, -0.83, 23.2], [-8.03, -3.56, 24.24], [-10.39, -1.9, 24.25], [-11.61, -0.02, 25.1], [-9.2, -2.73, 25.41], [-10.43, -4.01, 26.16], [-8.03, -1.43, 26.22], [-5.31, -1.4, 26.75], [-7.89, -4.0, 27.0], [-6.56, -2.66, 27.6], [-9.0, 0.02, 28.06], [-7.08, -1.31, 28.85], [-10.31, 1.88, 28.82], [-10.78, 0.17, 40.69], [-8.82, 1.73, 40.83], [-10.27, 2.12, 38.77], [-9.34, -0.22, 38.82], [-10.78, 0.17, 36.84], [-8.82, 1.73, 36.83], [-10.27, 2.11, 34.85], [-9.32, -0.22, 34.86], [-10.83, 0.21, 32.95], [-8.86, 1.73, 32.89], [-10.2, 2.06, 30.87], [-9.33, -0.25, 31.1], [-6.86, 3.29, 40.69], [-4.91, 4.84, 40.83], [-1.6, -0.22, 38.77], [-5.42, 2.89, 38.82], [-6.87, 3.28, 36.84], [-4.91, 4.84, 36.83], [-1.62, -0.23, 34.87], [-5.42, 2.88, 34.82], [-6.87, 3.25, 32.77], [-4.95, 4.85, 32.91], [-1.57, -0.19, 31.02], [-5.35, 2.82, 30.72], [-7.89, -0.6, 40.69], [-5.93, 0.95, 40.83], [-7.38, 1.34, 38.77], [-6.45, -1.0, 38.82], [-7.89, -0.61, 36.84], [-5.93, 0.95, 36.83], [-7.35, 1.32, 34.81], [-6.4, -1.01, 34.84], [-7.8, -0.65, 32.92], [-5.88, 0.92, 32.8], [-7.47, 1.3, 31.07], [-6.49, -0.96, 30.66], [-3.98, 2.51, 40.69], [-12.74, -1.38, 40.83], [-14.18, -1.0, 38.77], [-2.53, 2.12, 38.82], [-3.98, 2.5, 36.84], [-12.74, -1.39, 36.83], [-14.2, -1.01, 34.85], [-2.53, 2.12, 34.83], [-3.96, 2.49, 32.79], [-12.78, -1.37, 32.86], [-14.33, -0.88, 31.04], [-2.54, 2.21, 30.71], [-5.0, -1.38, 40.69], [-3.05, 0.17, 40.83], [-4.49, 0.56, 38.77], [-3.56, -1.77, 38.82], [-5.0, -1.39, 36.84], [-3.04, 0.17, 36.83], [-4.47, 0.56, 34.82], [-3.55, -1.79, 34.82], [-4.98, -1.41, 32.79], [-3.0, 0.15, 32.89], [-4.32, 0.42, 30.98], [-8.18, 3.62, 30.62], [-11.81, -3.72, 40.69], [-9.85, -2.16, 40.83], [-11.29, -1.77, 38.77], [-10.36, -4.11, 38.82], [-11.81, -3.72, 36.84], [-9.85, -2.16, 36.83], [-11.32, -1.77, 34.86], [-10.4, -4.1, 34.86], [-11.81, -3.67, 32.8], [-9.85, -2.16, 32.94], [-11.22, -1.68, 31.07], [-10.4, -4.03, 30.71], [-8.92, -4.49, 40.69], [-6.96, -2.94, 40.83], [-8.41, -2.55, 38.77], [-12.23, 0.56, 38.82], [-8.92, -4.5, 36.84], [-6.96, -2.94, 36.83], [-8.38, -2.56, 34.85], [-12.25, 0.56, 34.87], [-8.97, -4.48, 32.94], [-6.93, -2.94, 32.82], [-8.47, -2.55, 31.07], [-12.31, 0.57, 30.94]], "largest_force_eV_per_A": 0.05}, "run_times": ["structure search with the learned potential PET-MAD and D3 (228 atoms): 280 s on 16 vCPUs (AMD EPYC).", "r²SCAN+rVV10 potentials and edges of a bulk crystal in our DFT code (12 atoms): 11 s on 16 vCPUs (Intel Xeon).", "HSE06 band edges of a bulk crystal in our DFT code (12 atoms): 70 s on 16 vCPUs (AMD EPYC).", "r²SCAN+rVV10 relaxation of a slab in our DFT code, 3 runs (84 to 228 atoms): 101 to 611 s each on 16 vCPUs (Intel Xeon).", "r²SCAN+rVV10 single point of a slab in our DFT code (228 atoms): 1,109 s on 60 vCPUs (Intel Xeon).", "r²SCAN+rVV10 single point of a slab in our DFT code, 2 runs (84 to 144 atoms): 167 to 339 s each on 16 vCPUs (Intel Xeon)."]}